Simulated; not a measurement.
{"formula": "Ra2MgRuO6", "space_group": "Fm-3m", "property": "altermagnetism and spin splitting", "method": {"name": "r²SCAN", "program": "dft", "known_error": "Its classing of a given order agreed with a second analysis for all 137 antiferromagnets in our tests, so it is as sure as the calculated order and structure."}, "notes": ["These values belong to the calculated collinear order, which may well not be the real one, and another order would have others.", "In the calculated order, spins are opposed in half of the Ru–Ru pairs at 5.78 Å and in all at 8.18 Å. The real crystal's pattern can be another.", "The values leave out spin–orbit coupling.", "The remaining notes are on the crystal's structure and ground state.", "Nearly all the compounds of Ra from which the hull is built are copies of like elements' compounds, so a missing competing phase is likelier than usual.", "Without a U, r²SCAN can turn an insulating oxide or halide with moments into a metal.", "The magnetic orders were compared without spin–orbit coupling, which is strong on Ru, and can change which is lowest.", "r²SCAN can give a metal moments that are too large, or that the real one lacks, and can choose the wrong order."], "caution": "The crystal's structure or ground state is in some doubt; see the notes after the results.", "structure": {"cell": {"a": 8.179}, "sites": [["Ra", "8c", 0.25, 0.25, 0.25], ["Mg", "4a", 0, 0, 0], ["Ru", "4b", 0.5, 0.5, 0.5], ["O", "24e", 0.2629, 0, 0]], "relaxed_in": "r²SCAN", "starting_structure": "a guess, made by putting other elements into another crystal's structure, with its cell estimated from like compounds, by learned potentials and a fit to DFT's volumes"}, "values": {"is_altermagnet": false, "largest_spin_moment_within_a_sphere_μB": 1.03}, "ground_state": {"method": "r²SCAN", "program": "dft", "energy_above_hull_meV_per_atom": 21, "magnetic_order": "antiferromagnetic"}, "notes_on_the_results": {"notes": ["It isn't an altermagnet, since a translation takes one spin's atoms to the other's, which makes the two spins' bands the same at every k-point. None of the orders that were searched is one.", "The remaining notes are on the crystal's structure and ground state.", "The Ru ions lie on a symmetry axis and, by a rough count from the net moment, may have their d level partly filled. Uniform strains that split it led to no clearly lower state, but no run started from a Jahn–Teller distortion that alternates from ion to ion. So r²SCAN could have missed a gap that needs such a distortion, or an order of the orbitals or charges."]}}